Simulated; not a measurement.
{"series": "The clean faces of TiSi2 in Fddd (70)", "what_changes": "the face and its ending", "about": "These values are gathered from the members' own records, and the series may have further members that aren't given here. A pair of members is compared in the methods that have both. The methods disagree on it if two put it in opposite orders, each by more than any stated margin, and it's otherwise too close to tell if one is within that margin. Signs are counted likewise. A percentage is null where the mean size is within the margin. Agreement between methods doesn't show that they're right.", "quantities": [{"quantity": "the surface energy, in J/m²", "methods_and_checks": ["Plane-wave PAW DFT, with no Hubbard U or spin–orbit coupling. rev-vdW-DF2 made the structures, and the other functionals are single points on those. Each energy had a search for lower electronic states, and is extrapolated to no smearing. optB88-vdW is close kin to rev-vdW-DF2, so their agreement shows little, and RPBE has no dispersion, which leaves layered and molecular crystals strained or unbound. Each slab is at least 12 Å thick, with the same ending on both sides and its middle held, and was shaken and relaxed in the face's smallest cell, so no larger reconstruction was searched. optB88-vdW and RPBE have spin on a slab only where rev-vdW-DF2 found a moment. Only up to nine faces with the smallest cells were tried, and none whose two sides can't be alike. Surface energies are at the middle of the range of chemical potentials, whose limits are where the film lies beside its neighbours among the solids that were calculated, by each functional's static energies. The indices are those of a cell with sides of 4.805, 8.267 and 8.541 Å. These surface energies and work functions haven't been checked against measurements."], "members": [{"member": "(111), ending 1, whose outer planes as cut, with their depths in Å, are Si 0.0; Si 0.9; Ti 1.3; Ti 2.2", "rev-vdW-DF2": 1.79, "r²SCAN+rVV10": 1.86, "optB88-vdW": 1.61, "RPBE": 1.42}, {"member": "(110), ending 3, whose outer planes as cut, with their depths in Å, are Si2 0.0; Si2 0.7; Ti2 1.4; Si2 2.1", "rev-vdW-DF2": 1.9, "r²SCAN+rVV10": 2.0, "optB88-vdW": 1.78, "RPBE": 1.57}, {"member": "(113), ending 4, whose outer planes as cut, with their depths in Å, are Si 0.0; Si 0.2; Si 0.8; Ti 1.0", "rev-vdW-DF2": 1.97, "r²SCAN+rVV10": 2.1, "optB88-vdW": 1.82, "RPBE": 1.62}, {"member": "(131), ending 2, whose outer planes as cut, with their depths in Å, are TiSi2 0.0; TiSi2 0.6; TiSi2 2.3; TiSi2 2.9", "rev-vdW-DF2": 1.97, "r²SCAN+rVV10": 2.05, "optB88-vdW": 1.81, "RPBE": 1.59}, {"member": "(111), ending 5, whose outer planes as cut, with their depths in Å, are Si 0.0; Si 0.9; Si 1.2; Si 2.2", "rev-vdW-DF2": 2.0, "r²SCAN+rVV10": 2.12, "optB88-vdW": 1.86, "RPBE": 1.69}, {"member": "(113), ending 3, whose outer planes as cut, with their depths in Å, are Si 0.0; Si 0.6; Si 0.8; Si 1.4", "rev-vdW-DF2": 2.01, "r²SCAN+rVV10": 2.14, "optB88-vdW": 1.86, "RPBE": 1.67}, {"member": "(111), ending 6, whose outer planes as cut, with their depths in Å, are Si 0.0; Si 0.3; Si 1.2; Ti 1.5", "rev-vdW-DF2": 2.04, "r²SCAN+rVV10": 2.19, "optB88-vdW": 1.88, "RPBE": 1.72}, {"member": "(101), whose outer planes as cut, with their depths in Å, are Ti2Si4 0.0; Ti2Si4 2.1; Ti2Si4 4.2; Ti2Si4 6.3", "rev-vdW-DF2": 2.04, "r²SCAN+rVV10": 2.15, "optB88-vdW": 1.9, "RPBE": 1.68}, {"member": "(010), ending 1, whose outer planes as cut, with their depths in Å, are Si 0.0; Ti 0.7; Si 1.4; Si 2.1", "rev-vdW-DF2": 2.07, "r²SCAN+rVV10": 2.15, "optB88-vdW": 1.89, "RPBE": 1.7}, {"member": "(010), ending 3, whose outer planes as cut, with their depths in Å, are Si 0.0; Si 0.6; Ti 1.4; Si 2.1", "rev-vdW-DF2": 2.08, "r²SCAN+rVV10": 2.2, "optB88-vdW": 1.95, "RPBE": 1.75}, {"member": "(011), ending 3, whose outer planes as cut, with their depths in Å, are Si2 0.0; Si2 1.0; Ti2 2.0; Si2 3.0", "rev-vdW-DF2": 2.08, "r²SCAN+rVV10": 2.17, "optB88-vdW": 1.94, "RPBE": 1.76}, {"member": "(011), ending 1, whose outer planes as cut, with their depths in Å, are Si2 0.0; Ti2 1.0; Si2 1.9; Si2 3.0", "rev-vdW-DF2": 2.11, "r²SCAN+rVV10": 2.24, "optB88-vdW": 1.94, "RPBE": 1.74}, {"member": "(001), whose outer planes as cut, with their depths in Å, are TiSi2 0.0; TiSi2 2.1; TiSi2 4.3; TiSi2 6.4", "rev-vdW-DF2": 2.13, "r²SCAN+rVV10": 2.25, "optB88-vdW": 1.99, "RPBE": 1.72}, {"member": "(113), ending 5, whose outer planes as cut, with their depths in Å, are Si 0.0; Si 0.6; Ti 0.8; Ti 1.4", "rev-vdW-DF2": 2.25, "r²SCAN+rVV10": 2.35, "optB88-vdW": 2.05, "RPBE": 1.84}, {"member": "(111), ending 2, whose outer planes as cut, with their depths in Å, are Si 0.0; Ti 0.3; Ti 1.3; Si 1.6", "rev-vdW-DF2": 2.27, "r²SCAN+rVV10": 2.37, "optB88-vdW": 2.07, "RPBE": 1.87}, {"member": "(100), whose outer planes as cut, with their depths in Å, are TiSi2 0.0; TiSi2 1.2; TiSi2 2.4; TiSi2 3.6", "rev-vdW-DF2": 2.28, "r²SCAN+rVV10": 2.38, "optB88-vdW": 2.11, "RPBE": 1.92}, {"member": "(131), ending 1, whose outer planes as cut, with their depths in Å, are TiSi2 0.0; TiSi 1.7; Si 1.8; TiSi2 2.3", "note": "Its atoms moved far, so it's no longer the ending that was cut.", "rev-vdW-DF2": 2.29, "r²SCAN+rVV10": 2.35, "optB88-vdW": 2.1, "RPBE": 1.89}, {"member": "(111), ending 4, whose outer planes as cut, with their depths in Å, are Ti 0.0; Si 0.3; Si 1.3; Si 1.5", "rev-vdW-DF2": 2.37, "r²SCAN+rVV10": 2.5, "optB88-vdW": 2.21, "RPBE": 1.98}, {"member": "(110), ending 1, whose outer planes as cut, with their depths in Å, are Si2 0.0; Ti2 0.7; Si2 1.4; Si2 2.1", "rev-vdW-DF2": 2.4, "r²SCAN+rVV10": 2.55, "optB88-vdW": 2.24, "RPBE": 2.03}, {"member": "(113), ending 2, whose outer planes as cut, with their depths in Å, are Ti 0.0; Si 0.2; Si 0.8; Si 1.0", "rev-vdW-DF2": 2.48, "r²SCAN+rVV10": 2.63, "optB88-vdW": 2.3, "RPBE": 2.09}, {"member": "(113), ending 6, whose outer planes as cut, with their depths in Å, are Si 0.0; Ti 0.2; Ti 0.8; Si 1.0", "note": "Its atoms moved far, so it's no longer the ending that was cut.", "rev-vdW-DF2": 2.49, "r²SCAN+rVV10": 2.59, "optB88-vdW": 2.27, "RPBE": 2.08}, {"member": "(010), ending 2, whose outer planes as cut, with their depths in Å, are Ti 0.0; Si 0.7; Si 1.4; Ti 2.1", "rev-vdW-DF2": 2.71, "r²SCAN+rVV10": 2.79, "optB88-vdW": 2.5, "RPBE": 2.29}, {"member": "(110), ending 2, whose outer planes as cut, with their depths in Å, are Ti2 0.0; Si2 0.7; Si2 1.4; Ti2 2.1", "rev-vdW-DF2": 2.77, "r²SCAN+rVV10": 2.88, "optB88-vdW": 2.57, "RPBE": 2.37}, {"member": "(113), ending 1, whose outer planes as cut, with their depths in Å, are Ti 0.0; Ti 0.6; Si 0.8; Si 1.4", "rev-vdW-DF2": 2.78, "r²SCAN+rVV10": 2.92, "optB88-vdW": 2.57, "RPBE": 2.37}, {"member": "(011), ending 2, whose outer planes as cut, with their depths in Å, are Ti2 0.0; Si2 1.0; Si2 2.0; Ti2 3.0", "rev-vdW-DF2": 2.91, "r²SCAN+rVV10": 3.05, "optB88-vdW": 2.7, "RPBE": 2.5}, {"member": "(111), ending 3, whose outer planes as cut, with their depths in Å, are Ti 0.0; Ti 0.9; Si 1.3; Si 2.2", "rev-vdW-DF2": 3.5, "r²SCAN+rVV10": 3.61, "optB88-vdW": 3.27, "RPBE": 3.05}], "agreement": {"margin": 0.03, "all methods": {"on_each_member's_sign": {"agree": 26, "disagree": 0}, "on_each_pair's_order": {"agree": 285, "disagree": 1, "too_close_to_tell": 39}}, "r²SCAN+rVV10 against rev-vdW-DF2": {"on_each_member's_sign": {"agree": 26, "disagree": 0}, "on_each_pair's_order": {"agree": 294, "disagree": 0, "too_close_to_tell": 31}, "mean_difference": 0.112, "mean_absolute_difference_as_percent_of_the_mean_size": 4.9, "mean_absolute_difference_in_changes_between_members_as_percent_of_their_mean_size": 7.2}, "optB88-vdW against rev-vdW-DF2": {"on_each_member's_sign": {"agree": 26, "disagree": 0}, "on_each_pair's_order": {"agree": 297, "disagree": 0, "too_close_to_tell": 28}, "mean_difference": -0.173, "mean_absolute_difference_as_percent_of_the_mean_size": 7.5, "mean_absolute_difference_in_changes_between_members_as_percent_of_their_mean_size": 8.6}, "RPBE against rev-vdW-DF2": {"on_each_member's_sign": {"agree": 26, "disagree": 0}, "on_each_pair's_order": {"agree": 290, "disagree": 1, "too_close_to_tell": 34}, "mean_difference": -0.376, "mean_absolute_difference_as_percent_of_the_mean_size": 16.4, "mean_absolute_difference_in_changes_between_members_as_percent_of_their_mean_size": 10.2}}}]}